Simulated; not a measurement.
{"material": "P-6m2 MoC(11-20) on P3₂21 SiO₂(10-10)", "family": "metals on semiconductors and insulators", "design": {"substrate": "SiO2", "film": "MoC", "fit": 1}, "method": "One abrupt interface between two stoichiometric slabs in vacuum, at 0 K, with the film strained to the substrate. Indices are on the axes of each space group's standard setting. Each crystal was relaxed beforehand in r²SCAN+rVV10 in VASP. The learned potential PET-MAD ranked its faces and endings, and with D3 chose the arrangement, and but for magnetic metals and some other magnets set the film's thinning and inner displacements and each slab's far face, which DFT holds as they are. r²SCAN+rVV10 in our DFT code (PAW, 480 eV, dipole correction) relaxed up to 6 Å on each side of the interface, and the same atoms of each slab alone, for up to three pairs of endings. The values are those of the pair whose joined cell has the lowest energy in that DFT, once their unlike far faces are allowed for. The joined cells have the same atoms, and what one far face costs more than another is taken from single points of the same method, on slabs as wide as one repeat of the ending, which have those far faces, as the potential relaxed them, under the same top. Band edges are those of the unstrained bulk crystals in HSE06, plus any spin–orbit shift, lined up by the atoms' potentials in each slab's middle, and followed to the interface along any field there.", "check_against_measurements": {"summary": "The barriers were compared with published measurements on 249 pairs, whatever face was measured and with a pair's two barriers related by its measured gap, and were 0.45 eV off for electrons and 0.53 for holes (root mean square), with the largest misses on wide gaps. Their differences between two substrates under one metal beat predicting none, though for electrons only narrowly without the gaps of over 5 eV, but those between two metals on one substrate didn't: they were 0.44 eV off against 0.38, though 70% of those measured at 0.2 eV or more had the right sign. The works were compared with those of 62 pairs, mostly from liquid drops on ceramics or glass and then raised by 28% (the median by which the solid metals' calculated surface energies exceed their liquids' measured surface tensions), and were 0.76 J/m² too high on average, most of all on nitrides, SiC and diamond, and their differences were worse than predicting none (1.04 against 0.54 J/m²). The dipole is unchecked. Where two metals' barriers were calculated to differ by 0.65 eV or more, the measured difference was typically a third of that, so a ranking of metals is the calculation's, and may not hold in real contacts. The 25 electron barriers that were calculated at 0.6 eV or less, with 1.5 eV or more for holes, were 0.5 eV too low on average. About a fifth of the library was added after this comparison: most of its magnets, ordered alloys and semimetals, every crystal of over 24 atoms, and those with Pr, Nd or a noble gas. Eleven electron barriers with those metals, seven of them Cr's, were then 0.77 eV off, or 0.43 without Cr on BN, which was 2.2 eV too low. Three more were stopped unfinished.", "properties": {"electron barrier": {"bar": "missed, with an error in a change of substrate of 0.63 eV, against a bar of 0.40 and 1.31 for predicting no change", "least_change_taken_as_resolved": "0.65 eV"}, "hole barrier": {"bar": "missed, with an error in a change of substrate of 0.80 eV, against a bar of 0.40 and 1.71 for predicting no change", "least_change_taken_as_resolved": "0.8 eV"}}, "failed": {"a barrier's change between two metals on one substrate": "an error of 0.44 eV, against a bar of 0.40 and 0.38 for predicting no change", "work of separation": "an error in a change of 1.04 J/m², against a bar of 0.45 and 0.54 for predicting no change"}}, "known_limit": "Against measurements of liquid metals on crystals with a gap, this method's works of separation did worse than predicting no change. They are those of ideal, clean faces, and can be many times the measured ones, above all on diamond, SiC and nitrides.", "warnings": ["Nothing tests how far the two crystals would react in time, or whether this interface could be grown. Other faces, endings or oxygen contents can give very different values."], "caution": "Some of these results are doubtful; see the notes after them.", "substrate": {"formula": "SiO2", "space_group": "P3_221", "lattice_lengths_A": [4.874, 4.874, 5.383], "face": "(10-10)", "cells_in_the_ending": 1, "outer_planes_before_relaxing": "O, Si at 0.6 Å, O at 1.1 Å, O at 1.7 Å", "on_the_relaxed_bare_face": "each element's outermost atom lies at a depth of 0.0 Å for O and 0.9 Å for Si", "hse06_gap_eV": 7.86, "r2scan_rvv10_gap_without_spin_orbit_coupling_eV": 6.59, "spin_orbit_coupling_included": false, "bare_ionisation_energy_eV": null, "bare_electron_affinity_eV": null}, "film": {"formula": "MoC", "space_group": "P-6m2", "lattice_lengths_A": [2.909, 2.909, 2.82], "face": "(11-20)", "cells_in_the_ending": 1, "outer_planes_before_relaxing": "MoC, MoC at 1.5 Å, MoC at 2.9 Å", "on_the_relaxed_bare_face": "each element's outermost atom lies at a depth of 0.0 Å for Mo and 0.1 Å for C", "note": "The lattice lengths are the unstrained crystal's, and the bare levels the strained film's.", "bare_work_function_eV": 4.25}, "fit": "2 cells of MoC(11-20) on 1 of SiO₂(10-10), in 26.2 Å² and 77 atoms; the film is strained by −3.3% and −4.5% in the plane and +2.2% along its normal", "values": {"electron_barrier_eV": 3.13, "hole_barrier_eV": 4.73, "work_of_separation_J_per_m2": null, "shortest_distance_across_A": 1.84, "interface_dipole_eV": null}, "standard_errors": {}, "definitions": {"electron_barrier_eV": "The substrate's conduction edge less the Fermi level.", "hole_barrier_eV": "The Fermi level less the substrate's valence edge.", "work_of_separation_J_per_m2": "The energy to part the interface into two relaxed slabs, with the film still strained.", "shortest_distance_across_A": "The shortest distance between an atom of the substrate and one of the film.", "interface_dipole_eV": "How far joining raises the film's levels against the substrate's, from where a common vacuum level puts them."}, "search": ["SiO₂ ends, before relaxing and in one cell of its face, in O, Si at 0.6 Å, O at 1.1 Å, O at 1.7 Å", "MoC ends, before relaxing and in one cell of its face, in MoC, MoC at 1.5 Å, MoC at 2.9 Å"], "other_endings": null, "bonding": "shortest distance across 1.84 Å (C–Si, the film's atom first); contacts within 1.17 times their covalent radii and 0.7 Å of both atoms' shortest: C–Si 3.8 per nm² at 1.84 Å, Mo–O 7.6 per nm² at 1.93–2.51 Å", "structure": {"cell_A": [[4.874, 0.0, 0.0], [0.0, 5.383, 0.0], [0.0, 0.0, 44.8]], "symbols": "O O Si Si O O O Si O O O Si Si O O O Si O O O Si Si O O O Si O O O Si Si O O O Si O O O Si Si O O O Si O Mo C Mo C Mo C Mo C Mo C Mo C Mo C Mo C Mo C Mo C Mo C Mo C Mo C Mo C Mo C Mo C", "substrate_atoms": 45, "positions_from_the_learned_potential_A": [[0.98, 3.95, 6.58], [2.75, 0.76, 6.82], [3.84, 1.58, 7.58], [1.47, 5.16, 7.37], [0.41, 1.03, 7.67], [3.56, 2.8, 8.53], [1.97, 4.86, 8.93], [2.64, 3.59, 9.63], [1.63, 2.47, 10.2], [3.57, 4.16, 10.81], [4.53, 1.18, 11.34], [1.13, 1.8, 11.58], [3.57, 0.0, 11.88], [2.09, 0.6, 12.11], [1.11, 2.98, 12.68], [4.11, 4.78, 13.27], [0.17, 3.59, 13.84], [4.11, 2.4, 14.41], [1.11, 4.19, 15.01], [2.09, 1.19, 15.58], [3.57, 1.79, 15.8], [1.13, 0.0, 16.1], [4.53, 0.6, 16.33], [3.54, 2.98, 16.9], [1.67, 4.78, 17.49], [2.61, 3.59, 18.06], [1.67, 2.4, 18.63], [3.54, 4.19, 19.23], [4.53, 1.19, 19.8], [1.13, 1.79, 20.02], [3.57, 0.0, 20.32], [2.09, 0.6, 20.55], [1.11, 2.98, 21.12], [4.1, 4.77, 21.73], [0.11, 3.53, 22.25], [4.03, 2.3, 22.7], [0.95, 4.06, 23.54], [2.03, 1.03, 23.9], [3.45, 1.74, 24.09], [1.01, 5.34, 24.52], [4.43, 0.62, 24.73], [3.34, 3.03, 25.08], [1.46, 4.76, 26.02], [2.37, 3.37, 26.34], [1.22, 2.23, 26.37], [2.48, 4.87, 38.22], [0.99, 0.83, 38.15], [0.12, 4.87, 36.82], [3.34, 0.83, 36.81], [2.54, 4.87, 35.33], [0.9, 0.83, 35.33], [0.11, 4.87, 33.85], [3.34, 0.83, 33.85], [2.54, 4.87, 32.36], [0.9, 0.83, 32.37], [0.1, 4.87, 30.88], [3.35, 0.83, 30.88], [2.55, 4.87, 29.39], [0.91, 0.83, 29.41], [0.09, 4.9, 27.95], [3.47, 0.84, 28.08], [2.48, 2.18, 38.22], [0.99, 3.52, 38.15], [0.12, 2.18, 36.82], [3.34, 3.52, 36.81], [2.54, 2.18, 35.33], [0.9, 3.52, 35.33], [0.11, 2.18, 33.85], [3.34, 3.52, 33.85], [2.54, 2.18, 32.36], [0.9, 3.53, 32.37], [0.11, 2.18, 30.89], [3.34, 3.52, 30.88], [2.55, 2.18, 29.42], [0.88, 3.53, 29.39], [0.1, 2.16, 27.95], [3.34, 3.54, 27.88]], "relaxed_positions_A": [[0.98, 3.95, 6.58], [2.75, 0.76, 6.82], [3.84, 1.58, 7.58], [1.47, 5.16, 7.37], [0.41, 1.03, 7.67], [3.56, 2.8, 8.53], [1.97, 4.86, 8.93], [2.64, 3.59, 9.63], [1.63, 2.47, 10.2], [3.57, 4.16, 10.81], [4.53, 1.18, 11.34], [1.13, 1.8, 11.58], [3.57, 0.0, 11.88], [2.09, 0.6, 12.11], [1.11, 2.98, 12.68], [4.11, 4.78, 13.27], [0.17, 3.59, 13.84], [4.11, 2.4, 14.41], [1.11, 4.19, 15.01], [2.09, 1.19, 15.58], [3.57, 1.79, 15.8], [1.13, 0.0, 16.1], [4.53, 0.6, 16.33], [3.54, 2.98, 16.9], [1.67, 4.78, 17.49], [2.61, 3.59, 18.06], [1.67, 2.4, 18.63], [3.54, 4.19, 19.23], [4.53, 1.19, 19.8], [1.13, 1.79, 20.02], [3.57, 0.0, 20.32], [2.09, 0.6, 20.55], [1.11, 2.98, 21.12], [4.11, 4.77, 21.72], [0.13, 3.55, 22.27], [4.04, 2.32, 22.71], [0.99, 4.08, 23.52], [2.03, 1.07, 23.87], [3.47, 1.76, 24.11], [1.04, 5.36, 24.52], [4.45, 0.61, 24.71], [3.35, 3.02, 25.12], [1.57, 4.84, 25.99], [2.39, 3.42, 26.37], [1.14, 2.38, 26.38], [2.42, 4.84, 38.29], [0.93, 0.8, 38.22], [0.06, 4.84, 36.89], [3.28, 0.8, 36.89], [2.48, 4.84, 35.4], [0.84, 0.8, 35.4], [0.05, 4.84, 33.92], [3.28, 0.8, 33.92], [2.48, 4.84, 32.43], [0.83, 0.8, 32.44], [0.05, 4.84, 30.95], [3.27, 0.81, 30.94], [2.49, 4.85, 29.45], [0.83, 0.81, 29.48], [0.06, 4.9, 28.0], [3.42, 0.8, 28.11], [2.42, 2.15, 38.29], [0.93, 3.49, 38.22], [0.06, 2.15, 36.89], [3.28, 3.49, 36.89], [2.48, 2.15, 35.4], [0.84, 3.49, 35.4], [0.05, 2.15, 33.92], [3.28, 3.49, 33.92], [2.49, 2.15, 32.43], [0.84, 3.5, 32.44], [0.05, 2.15, 30.95], [3.27, 3.5, 30.93], [2.49, 2.15, 29.45], [0.81, 3.49, 29.43], [0.08, 2.1, 27.97], [3.34, 3.51, 27.94]], "largest_force_eV_per_A": 0.067}, "notes_on_the_results": {"warnings": ["The comparison with measurements ranked the pairs of endings by their works of separation less the learned potential's costs of cutting their faces, and wasn't repeated with this ranking."], "why_null": "Values of bare_ionisation_energy_eV, bare_electron_affinity_eV, work_of_separation_J_per_m2, interface_dipole_eV and other_endings that aren't known to be sound are left out."}, "run_times": ["structure search with the learned potential PET-MAD and D3 (77 atoms): 246 s on 16 vCPUs (AMD EPYC).", "r²SCAN+rVV10 potentials and edges of a bulk crystal in our DFT code (9 atoms): 8 s on 16 vCPUs (AMD EPYC).", "HSE06 band edges of a bulk crystal in our DFT code (9 atoms): 16 s on 16 vCPUs (AMD EPYC).", "r²SCAN+rVV10 relaxation of a slab in our DFT code, 5 runs (32 to 77 atoms): 59 to 280 s each on 16 vCPUs (Intel Xeon).", "r²SCAN+rVV10 single point of a slab in our DFT code, 5 runs (32 to 77 atoms): 42 to 120 s each on 16 vCPUs (AMD EPYC, Intel Xeon).", "r²SCAN+rVV10 single points of two or three slabs that differ in their far faces, for the ranking, in our DFT code (45 to 54 atoms): 67 s on 16 vCPUs (Intel Xeon).", "HSE06 band edges of SiO₂, at listed points and over the zone, in our DFT code (9 atoms): 8 s on 16 vCPUs (AMD EPYC)."]}